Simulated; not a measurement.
{"material": "Im-3m Ta(110) on Imma MgB₇(010)", "family": "metals on semiconductors and insulators", "design": {"substrate": "MgB7", "film": "Ta", "fit": 1}, "method": "One abrupt interface between two stoichiometric slabs in vacuum, at 0 K, with the film strained to the substrate. Indices are on the axes of each space group's standard setting. Each crystal was relaxed beforehand in r²SCAN+rVV10 in VASP. The learned potential PET-MAD ranked its faces and endings, and with D3 chose the arrangement, and but for magnetic metals and some other magnets set the film's thinning and inner displacements and each slab's far face, which DFT holds as they are. r²SCAN+rVV10 in our DFT code (PAW, 480 eV, dipole correction) relaxed up to 6 Å on each side of the interface, and the same atoms of each slab alone, for up to three pairs of endings. The values are those of the pair with the highest work of separation less the cost of its two cuts, which is the potential's less what the bare slabs gain in DFT. Band edges are those of the unstrained bulk crystals in HSE06, plus any spin–orbit shift from r²SCAN in VASP, lined up by the atoms' potentials in each slab's middle, and followed to the interface along any field there.", "check_against_measurements": {"summary": "The barriers were compared with published measurements on 249 pairs, whatever face was measured and with a pair's two barriers related by its measured gap, and were 0.45 eV off for electrons and 0.53 for holes (root mean square), with the largest misses on wide gaps. Their differences between two substrates under one metal beat predicting none, though for electrons only narrowly without the gaps of over 5 eV, but those between two metals on one substrate didn't: they were 0.44 eV off against 0.38, though 70% of those measured at 0.2 eV or more had the right sign. The works were compared with those of 62 pairs, mostly from liquid drops on ceramics or glass and then raised by 28% (the median by which the solid metals' calculated surface energies exceed their liquids' measured surface tensions), and were 0.76 J/m² too high on average, most of all on nitrides, SiC and diamond, and their differences were worse than predicting none (1.04 against 0.54 J/m²). The dipole is unchecked. Where two metals' barriers were calculated to differ by 0.65 eV or more, the measured difference was typically a third of that, so a ranking of metals is the calculation's, and may not hold in real contacts. The 25 electron barriers that were calculated at 0.6 eV or less, with 1.5 eV or more for holes, were 0.5 eV too low on average. About a fifth of the library was added after this comparison: most of its magnets, ordered alloys and semimetals, every crystal of over 24 atoms, and those with Pr, Nd or a noble gas. Eleven electron barriers with those metals, seven of them Cr's, were then 0.77 eV off, or 0.43 without Cr on BN, which was 2.2 eV too low. Three more were stopped unfinished.", "properties": {"electron barrier": {"bar": "missed, with an error in a change of substrate of 0.63 eV, against a bar of 0.40 and 1.31 for predicting no change", "least_change_taken_as_resolved": "0.65 eV"}, "hole barrier": {"bar": "missed, with an error in a change of substrate of 0.80 eV, against a bar of 0.40 and 1.71 for predicting no change", "least_change_taken_as_resolved": "0.8 eV"}}, "failed": {"a barrier's change between two metals on one substrate": "an error of 0.44 eV, against a bar of 0.40 and 0.38 for predicting no change", "work of separation": "an error in a change of 1.04 J/m², against a bar of 0.45 and 0.54 for predicting no change"}}, "known_limit": "Against measurements of liquid metals on crystals with a gap, this method's works of separation did worse than predicting no change. They are those of ideal, clean faces, and can be many times the measured ones, above all on diamond, SiC and nitrides. Our DFT code often warns that a k-mesh, which is shifted off Γ, lacks the crystal's symmetry. For 107 bulk crystals with that warning, the HSE06 gaps were within 0.1 eV of VASP's. Its effect on the slabs is untested.", "warnings": ["Only those faces of MgB₇ that have small cells were tried, so it may have one of lower energy.", "Nothing tests how far the two crystals would react in time, or whether this interface could be grown. Other faces, endings or oxygen contents can give very different values."], "caution": "Some of these results are doubtful; see the notes after them.", "substrate": {"formula": "MgB7", "space_group": "Imma", "lattice_lengths_A": [5.954, 10.416, 8.092], "face": "(010)", "cells_in_the_ending": 1, "outer_planes_before_relaxing": "Mg₂, B₄ at 1.0 Å, B₁₀ at 1.8 Å (the cut goes through a plane of Mg₄, and leaves it partly filled, with Mg₂)", "on_the_relaxed_bare_face": "each element's outermost atom lies at a depth of 0.0 Å for Mg and 1.5 Å for B", "hse06_gap_eV": 2.15, "r2scan_rvv10_gap_without_spin_orbit_coupling_eV": 1.67, "spin_orbit_coupling_included": false, "bare_ionisation_energy_eV": 4.61, "bare_electron_affinity_eV": 2.46}, "film": {"formula": "Ta", "space_group": "Im-3m", "lattice_lengths_A": [3.294, 3.294, 3.294], "face": "(110)", "cells_in_the_ending": 1, "outer_planes_before_relaxing": "Ta, Ta at 2.3 Å", "note": "The lattice lengths are the unstrained crystal's, and the bare levels the strained film's.", "bare_work_function_eV": 4.85}, "fit": "6 cells of Ta(110) on 1 of MgB₇(010), with [1-1-1] along [100], in 48.2 Å² and 158 atoms; the film is strained by +4.4% and +0.3% in the plane and −2.4% along its normal", "values": {"electron_barrier_eV": 0.85, "hole_barrier_eV": 1.31, "work_of_separation_J_per_m2": 2.69, "shortest_distance_across_A": 2.4, "interface_dipole_eV": 1.55}, "standard_errors": {}, "definitions": {"electron_barrier_eV": "The substrate's conduction edge less the Fermi level.", "hole_barrier_eV": "The Fermi level less the substrate's valence edge.", "work_of_separation_J_per_m2": "The energy to part the interface into two relaxed slabs, with the film still strained.", "shortest_distance_across_A": "The shortest distance between an atom of the substrate and one of the film.", "interface_dipole_eV": "How far joining raises the film's levels against the substrate's, from where a common vacuum level puts them."}, "search": ["the learned potential PET-MAD, with D3's dispersion, relaxed 32 placings, and has a work of separation of 2.92 J/m² for this one", "MgB₇ ends, before relaxing and in one cell of its face, in Mg₂, B₄ at 1.0 Å, B₁₀ at 1.8 Å (the cut goes through a plane of Mg₄, and leaves it partly filled, with Mg₂)"], "other_endings": [], "bonding": "shortest distance across 2.40 Å (Ta–B, the film's atom first); contacts within 1.17 times their covalent radii and 0.7 Å of both atoms' shortest: Ta–B 27.0 per nm² at 2.40–2.95 Å, Ta–Mg 12.5 per nm² at 2.50–3.04 Å", "structure": {"cell_A": [[5.954, 0.0, 0.0], [0.0, 8.092, 0.0], [0.0, 0.0, 44.8]], "symbols": "Mg Mg B B B B B B B B B B B B B B B B B B B B B B B B B B B B Mg Mg Mg Mg B B B B B B B B B B B B B B B B B B B B B B B B B B B B Mg Mg Mg Mg B B B B B B B B B B B B B B B B B B B B B B B B B B B B Mg Mg Mg Mg B B B B B B B B B B B B B B B B B B B B B B B B B B B B Mg Mg Ta Ta Ta Ta Ta Ta Ta Ta Ta Ta Ta Ta Ta Ta Ta Ta Ta Ta Ta Ta Ta Ta Ta Ta Ta Ta Ta Ta Ta Ta", "substrate_atoms": 128, "positions_from_the_learned_potential_A": [[4.5, 1.99, 6.88], [5.93, 5.22, 7.35], [3.0, 4.26, 7.86], [5.94, 7.85, 7.79], [2.96, 0.98, 8.25], [0.03, 3.06, 8.1], [2.97, 2.67, 8.55], [0.03, 1.39, 8.55], [4.45, 3.7, 8.68], [1.46, 0.35, 8.64], [1.52, 3.7, 8.65], [4.5, 0.35, 8.65], [3.91, 5.39, 8.85], [0.95, 6.78, 8.86], [2.05, 5.39, 8.84], [5.01, 6.77, 8.87], [2.05, 2.72, 10.15], [5.03, 1.33, 10.15], [3.91, 2.72, 10.16], [0.93, 1.33, 10.13], [1.52, 4.41, 10.31], [4.48, 7.73, 10.32], [4.45, 4.41, 10.32], [1.47, 7.73, 10.31], [2.98, 5.47, 10.36], [0.0, 6.68, 10.38], [2.98, 7.17, 11.0], [0.0, 4.97, 10.99], [2.98, 3.84, 11.21], [0.0, 0.2, 11.21], [1.49, 6.07, 12.08], [4.47, 6.07, 12.08], [2.98, 1.1, 12.08], [0.0, 2.95, 12.08], [0.0, 0.2, 12.95], [2.98, 3.85, 12.95], [0.0, 4.98, 13.21], [2.98, 7.16, 13.21], [0.0, 6.67, 13.82], [2.98, 5.47, 13.82], [1.47, 7.73, 13.87], [4.45, 4.41, 13.87], [4.48, 7.73, 13.87], [1.51, 4.41, 13.87], [0.93, 1.32, 14.02], [3.9, 2.72, 14.02], [5.03, 1.32, 14.02], [2.05, 2.72, 14.02], [5.03, 6.77, 15.35], [2.05, 5.37, 15.35], [0.93, 6.77, 15.35], [3.9, 5.37, 15.35], [4.48, 0.36, 15.5], [1.51, 3.68, 15.5], [1.47, 0.36, 15.5], [4.45, 3.68, 15.5], [0.0, 1.43, 15.54], [2.98, 2.62, 15.54], [0.0, 3.11, 16.16], [2.98, 0.93, 16.16], [0.0, 7.89, 16.41], [2.98, 4.24, 16.41], [4.47, 2.02, 17.29], [1.49, 2.02, 17.29], [0.0, 5.14, 17.29], [2.98, 7.0, 17.29], [2.98, 4.24, 18.16], [0.0, 7.89, 18.16], [2.98, 0.93, 18.41], [0.0, 3.11, 18.41], [2.98, 2.62, 19.03], [0.0, 1.43, 19.03], [4.45, 3.68, 19.08], [1.47, 0.36, 19.08], [1.51, 3.68, 19.08], [4.48, 0.36, 19.08], [3.9, 5.37, 19.22], [0.93, 6.77, 19.22], [2.05, 5.37, 19.22], [5.03, 6.77, 19.22], [2.05, 2.72, 20.56], [5.03, 1.32, 20.56], [3.9, 2.72, 20.56], [0.93, 1.32, 20.56], [1.51, 4.41, 20.7], [4.48, 7.73, 20.7], [4.45, 4.41, 20.7], [1.47, 7.73, 20.7], [2.98, 5.47, 20.75], [0.0, 6.67, 20.75], [2.98, 7.16, 21.37], [0.0, 4.98, 21.37], [2.98, 3.85, 21.62], [0.0, 0.2, 21.62], [1.49, 6.07, 22.49], [4.47, 6.07, 22.49], [2.98, 1.1, 22.49], [0.0, 2.95, 22.49], [0.0, 0.2, 23.37], [2.97, 3.82, 23.34], [5.95, 4.96, 23.56], [2.99, 7.17, 23.6], [0.01, 6.66, 24.2], [2.97, 5.44, 24.17], [1.48, 7.74, 24.27], [4.44, 4.38, 24.24], [4.5, 7.72, 24.29], [1.49, 4.38, 24.24], [0.93, 1.32, 24.44], [3.9, 2.7, 24.45], [5.03, 1.32, 24.46], [2.02, 2.71, 24.43], [5.06, 6.71, 25.72], [2.0, 5.33, 25.66], [0.93, 6.73, 25.7], [3.94, 5.32, 25.63], [4.55, 0.35, 25.97], [1.44, 3.71, 25.88], [1.46, 0.37, 25.93], [4.4, 3.69, 25.95], [5.93, 1.41, 25.99], [2.99, 2.68, 25.99], [5.82, 3.13, 26.66], [3.11, 1.03, 26.7], [0.06, 7.8, 26.86], [2.93, 4.34, 26.78], [1.48, 2.11, 27.46], [3.03, 6.94, 26.81], [0.6, 3.1, 37.92], [5.56, 1.76, 35.78], [0.59, 3.11, 33.46], [5.54, 1.68, 31.15], [0.44, 3.4, 29.33], [1.59, 0.41, 37.92], [0.59, 7.15, 35.78], [1.58, 0.41, 33.46], [0.57, 7.1, 31.18], [1.71, 0.06, 29.0], [2.58, 5.8, 37.92], [1.59, 4.45, 35.78], [2.57, 5.81, 33.46], [1.62, 4.5, 31.36], [2.64, 5.45, 29.07], [3.58, 3.1, 37.92], [2.58, 1.76, 35.78], [3.57, 3.11, 33.46], [2.58, 1.77, 31.05], [3.9, 3.02, 28.45], [4.57, 0.41, 37.92], [3.57, 7.15, 35.78], [4.56, 0.41, 33.46], [3.58, 7.17, 31.15], [4.62, 0.37, 28.74], [5.56, 5.8, 37.92], [4.56, 4.45, 35.78], [5.55, 5.81, 33.46], [4.56, 4.47, 31.13], [5.57, 5.91, 28.77]], "relaxed_positions_A": [[4.5, 1.99, 6.88], [5.93, 5.22, 7.35], [3.0, 4.26, 7.86], [5.94, 7.85, 7.79], [2.96, 0.98, 8.25], [0.03, 3.06, 8.1], [2.97, 2.67, 8.55], [0.03, 1.39, 8.55], [4.45, 3.7, 8.68], [1.46, 0.35, 8.64], [1.52, 3.7, 8.65], [4.5, 0.35, 8.65], [3.91, 5.39, 8.85], [0.95, 6.78, 8.86], [2.05, 5.39, 8.84], [5.01, 6.77, 8.87], [2.05, 2.72, 10.15], [5.03, 1.33, 10.15], [3.91, 2.72, 10.16], [0.93, 1.33, 10.13], [1.52, 4.41, 10.31], [4.48, 7.73, 10.32], [4.45, 4.41, 10.32], [1.47, 7.73, 10.31], [2.98, 5.47, 10.36], [0.0, 6.68, 10.38], [2.98, 7.17, 11.0], [0.0, 4.97, 10.99], [2.98, 3.84, 11.21], [0.0, 0.2, 11.21], [1.49, 6.07, 12.08], [4.47, 6.07, 12.08], [2.98, 1.1, 12.08], [0.0, 2.95, 12.08], [0.0, 0.2, 12.95], [2.98, 3.85, 12.95], [0.0, 4.98, 13.21], [2.98, 7.16, 13.21], [0.0, 6.67, 13.82], [2.98, 5.47, 13.82], [1.47, 7.73, 13.87], [4.45, 4.41, 13.87], [4.48, 7.73, 13.87], [1.51, 4.41, 13.87], [0.93, 1.32, 14.02], [3.9, 2.72, 14.02], [5.03, 1.32, 14.02], [2.05, 2.72, 14.02], [5.03, 6.77, 15.35], [2.05, 5.37, 15.35], [0.93, 6.77, 15.35], [3.9, 5.37, 15.35], [4.48, 0.36, 15.5], [1.51, 3.68, 15.5], [1.47, 0.36, 15.5], [4.45, 3.68, 15.5], [0.0, 1.43, 15.54], [2.98, 2.62, 15.54], [0.0, 3.11, 16.16], [2.98, 0.93, 16.16], [0.0, 7.89, 16.41], [2.98, 4.24, 16.41], [4.47, 2.02, 17.29], [1.49, 2.02, 17.29], [0.0, 5.14, 17.29], [2.98, 7.0, 17.29], [2.98, 4.24, 18.16], [0.0, 7.89, 18.16], [2.98, 0.93, 18.41], [0.0, 3.11, 18.41], [2.98, 2.62, 19.03], [0.0, 1.43, 19.03], [4.45, 3.68, 19.08], [1.47, 0.36, 19.08], [1.51, 3.68, 19.08], [4.48, 0.36, 19.08], [3.9, 5.37, 19.22], [0.93, 6.77, 19.22], [2.05, 5.37, 19.22], [5.03, 6.77, 19.22], [2.05, 2.72, 20.56], [5.03, 1.32, 20.56], [3.9, 2.72, 20.56], [0.93, 1.32, 20.56], [1.51, 4.41, 20.7], [4.48, 7.73, 20.7], [4.45, 4.41, 20.7], [1.47, 7.73, 20.7], [2.98, 5.47, 20.75], [0.0, 6.67, 20.75], [2.98, 7.16, 21.37], [0.0, 4.98, 21.37], [2.98, 3.85, 21.62], [0.0, 0.2, 21.62], [1.49, 6.07, 22.49], [4.47, 6.07, 22.49], [2.98, 1.1, 22.49], [0.0, 2.95, 22.49], [0.0, 0.22, 23.38], [2.96, 3.81, 23.37], [5.95, 4.97, 23.61], [2.98, 7.16, 23.63], [0.01, 6.68, 24.22], [2.97, 5.44, 24.21], [1.48, 7.75, 24.29], [4.45, 4.38, 24.28], [4.49, 7.74, 24.3], [1.48, 4.38, 24.28], [0.93, 1.33, 24.46], [3.89, 2.71, 24.49], [5.03, 1.33, 24.48], [2.03, 2.72, 24.47], [5.06, 6.74, 25.74], [2.0, 5.35, 25.7], [0.93, 6.75, 25.74], [3.94, 5.33, 25.68], [4.54, 0.37, 25.96], [1.45, 3.71, 25.96], [1.47, 0.38, 25.93], [4.42, 3.7, 25.98], [5.93, 1.43, 26.02], [2.98, 2.67, 26.03], [5.85, 3.11, 26.71], [3.11, 1.02, 26.69], [0.05, 7.83, 26.88], [2.92, 4.34, 26.84], [1.47, 2.01, 27.54], [3.03, 6.95, 26.9], [0.74, 3.2, 38.01], [5.69, 1.85, 35.86], [0.73, 3.21, 33.55], [5.7, 1.83, 31.17], [0.64, 3.65, 29.24], [1.73, 0.5, 38.01], [0.73, 7.25, 35.86], [1.72, 0.51, 33.55], [0.7, 7.23, 31.35], [1.81, 0.04, 29.15], [2.72, 5.9, 38.01], [1.72, 4.55, 35.86], [2.71, 5.9, 33.55], [1.72, 4.53, 31.47], [2.79, 5.53, 29.23], [3.72, 3.2, 38.01], [2.72, 1.85, 35.86], [3.7, 3.21, 33.55], [2.74, 1.88, 31.13], [4.01, 3.11, 28.58], [4.71, 0.5, 38.01], [3.71, 7.25, 35.86], [4.7, 0.51, 33.55], [3.72, 7.28, 31.26], [4.65, 0.49, 28.88], [5.7, 5.9, 38.01], [4.7, 4.55, 35.86], [5.69, 5.9, 33.55], [4.7, 4.54, 31.23], [5.66, 6.13, 28.89]], "largest_force_eV_per_A": 0.046}, "notes_on_the_results": {"warnings": ["Alone, the slab of MgB₇ has states deep in its gap, as a face that isn't fully reconstructed does. Its bare levels, the dipole and the work may therefore be far from a real surface's, and so may the line-up where the crystals hardly bond.", "Alone, the slab of MgB₇ has rearranged, moving an atom of Mg by 1.7 Å. Its bare levels are that slab's, and the work is measured against it."]}, "run_times": ["structure search with the learned potential PET-MAD and D3 (158 atoms): 435 s on 16 vCPUs (AMD EPYC).", "r²SCAN+rVV10 potentials and edges of a bulk crystal in our DFT code (32 atoms): 11 s on 16 vCPUs (Intel Xeon).", "HSE06 band edges of a bulk crystal in our DFT code (32 atoms): 22 s on 16 vCPUs (Intel Xeon).", "r²SCAN+rVV10 relaxation of a slab in our DFT code, 3 runs (30 to 158 atoms): 75 to 367 s each on 16 vCPUs (AMD EPYC).", "r²SCAN+rVV10 single point of a slab in our DFT code, 3 runs (30 to 158 atoms): 43 to 303 s each on 16 vCPUs (AMD EPYC, Intel Xeon)."]}